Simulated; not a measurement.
{"series": "Competing phases: perovskite BaTiO₃ with 1 M for Ba and 1 Nb for Ti in 8 formula units, with its cations in a quasi-random order, stress-free", "what_changes": "M", "about": "These values are gathered from the members' own records, and the series may have further members that aren't given here. A pair of members is compared in the methods that have both. The methods disagree on it if two put it in opposite orders, each by more than any stated margin, and it's otherwise too close to tell if one is within that margin. Signs are counted likewise. A percentage is null where the mean size is within the margin. Agreement between methods doesn't show that they're right.", "quantities": [{"quantity": "its energy over the compounds into which it could split, in meV per formula unit", "methods_and_checks": ["DFT in VASP at 0 K, in small ordered cells, from structures that the learned potential PET-MAD proposed. Each functional has its own relaxations, but for HSE06, which is on the r²SCAN+rVV10 structures. For such cells it has no check against measurements. A doped cell is one arrangement in one shape of cell, either of which can decide the sign of a change."], "members": [{"member": "K", "r²SCAN+rVV10": 23.0, "PBEsol": 18.7, "LDA": 22.0, "HSE06": 21.1}, {"member": "Na", "r²SCAN+rVV10": 46.9, "PBEsol": 29.4, "LDA": 37.8, "HSE06": 34.7}], "agreement": {"margin": 1.5, "all methods": {"on_each_member's_sign": {"agree": 2, "disagree": 0}, "on_each_pair's_order": {"agree": 1, "disagree": 0}}, "PBEsol against r²SCAN+rVV10": {"on_each_member's_sign": {"agree": 2, "disagree": 0}, "on_each_pair's_order": {"agree": 1, "disagree": 0}, "mean_difference": -10.9, "mean_absolute_difference_as_percent_of_the_mean_size": 31.2, "mean_absolute_difference_in_changes_between_members_as_percent_of_their_mean_size": 55.2}, "LDA against r²SCAN+rVV10": {"on_each_member's_sign": {"agree": 2, "disagree": 0}, "on_each_pair's_order": {"agree": 1, "disagree": 0}, "mean_difference": -5.05, "mean_absolute_difference_as_percent_of_the_mean_size": 14.4, "mean_absolute_difference_in_changes_between_members_as_percent_of_their_mean_size": 33.9}, "HSE06 against r²SCAN+rVV10": {"on_each_member's_sign": {"agree": 2, "disagree": 0}, "on_each_pair's_order": {"agree": 1, "disagree": 0}, "mean_difference": -7.05, "mean_absolute_difference_as_percent_of_the_mean_size": 20.2, "mean_absolute_difference_in_changes_between_members_as_percent_of_their_mean_size": 43.1}}}]}